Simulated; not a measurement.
{"material": "Fd-3m Ge(111) on Fm-3m PbF₂(111)", "family": "junctions of semiconductors and insulators", "design": {"substrate": "PbF2", "film": "Ge", "fit": 1}, "method": "One abrupt interface between two stoichiometric slabs in vacuum, at 0 K, with the film strained to the substrate. Indices are on the axes of each space group's standard setting. Each crystal was relaxed beforehand in r²SCAN+rVV10 in VASP. The learned potential PET-MAD ranked its faces and endings, and with D3 chose the arrangement, and but for magnetic metals and some other magnets set the film's thinning and inner displacements and each slab's far face, which DFT holds as they are. r²SCAN+rVV10 in our DFT code (PAW, 480 eV, dipole correction) relaxed up to 6 Å on each side of the interface, and the same atoms of each slab alone, for up to three pairs of endings. The values are those of the pair with the highest work of separation less the cost of its two cuts, which is the potential's less what the bare slabs gain in DFT. A bare slab of diamond, Si, Ge or SiC is then run again, as a single point, from parallel spins on its atoms that lack a fourth neighbour. If that lowers it by over 0.02 J/m², the joined cell is run from the same start. A cell that spin lowers by over 0.005 J/m², and leaves with a force of over 0.3 eV/Å, is relaxed again with it, and each cell's lowest state counts. That is done for the first pair of endings, and for any other that trails it by less than the first's bare slabs gain plus 0.15 J/m², and their ranking then counts each joined cell's gain too. Band edges are those of the unstrained bulk crystals in HSE06, plus any spin–orbit shift, lined up by the atoms' potentials in each slab's middle, and followed to the interface along any field there. The spin–orbit shifts of PbF₂ are HSE06's own, on that build. They're how far the whole zone's edges move, against the mean potential, when the coupling is turned on. The spin–orbit shifts of Ge are from r²SCAN in VASP.", "check_against_measurements": {"summary": "The valence offsets were compared with published measurements on 103 pairs, whatever face was measured, and the conduction offsets on 40, many of them derived from measured gaps. They were 0.91 and 0.93 eV off (root mean square). Half of the valence offsets were within 0.38 eV, but 19 missed by over 1 eV, and the worst by 3.9 eV. Sorted afterwards, those with a face that is said to be made neutral by a partly filled plane, or with a warning of a field, did no better than predicting no change, and those with a gap of over 6 eV were about 1.2 eV off. The work and the dipole are unchecked. About a fifth of the library was added after this comparison: most of its magnets, ordered alloys and semimetals, every crystal of over 24 atoms, and those with Pr, Nd or a noble gas.", "properties": {"valence offset": {"bar": "missed, with a mean error in a change of 0.92 eV, against a bar of 0.35 and 1.76 for predicting no change", "least_change_taken_as_resolved": "0.95 eV"}, "conduction offset": {"bar": "missed, with a mean error in a change of 0.70 eV, against a bar of 0.35 and 1.42 for predicting no change", "least_change_taken_as_resolved": "0.95 eV"}}}, "known_limit": "Our DFT code often warns that a k-mesh, which is shifted off Γ, lacks the crystal's symmetry. For 107 bulk crystals with that warning, the HSE06 gaps were within 0.1 eV of VASP's. Its effect on the slabs is untested.", "warnings": ["Nothing tests how far the two crystals would react in time, or whether this interface could be grown. Other faces, endings or oxygen contents can give very different values."], "caution": "Some of these results are doubtful; see the notes after them.", "substrate": {"formula": "PbF2", "space_group": "Fm-3m", "lattice_lengths_A": [5.894, 5.894, 5.894], "face": "(111)", "cells_in_the_ending": 1, "outer_planes_before_relaxing": "F, Pb at 0.9 Å, F at 1.7 Å", "on_the_relaxed_bare_face": "each element's outermost atom lies at a depth of 0.0 Å for F and 0.6 Å for Pb", "hse06_gap_eV": 5.32, "r2scan_rvv10_gap_without_spin_orbit_coupling_eV": 4.88, "spin_orbit_coupling_included": true, "bare_ionisation_energy_eV": 7.54, "bare_electron_affinity_eV": 2.21}, "film": {"formula": "Ge", "space_group": "Fd-3m", "lattice_lengths_A": [5.658, 5.658, 5.658], "face": "(111)", "cells_in_the_ending": 1, "outer_planes_before_relaxing": "Ge, Ge at 0.8 Å", "note": "The lattice lengths are the unstrained crystal's, and the bare levels the strained film's.", "hse06_gap_eV": 0.67, "r2scan_rvv10_gap_without_spin_orbit_coupling_eV": 0.44, "spin_orbit_coupling_included": true, "bare_ionisation_energy_eV": 4.67, "bare_electron_affinity_eV": 4.0}, "fit": "1 cell of Ge(111) on 1 of PbF₂(111), with [1-10] along [10-1], in 15.0 Å² and 33 atoms; the film is strained by +4.2% and +4.2% in the plane and −1.9% along its normal", "values": {"valence_offset_eV": null, "conduction_offset_eV": null, "work_of_separation_J_per_m2": null, "shortest_distance_across_A": null, "interface_dipole_eV": null, "alignment": null}, "standard_errors": {}, "definitions": {"valence_offset_eV": "The film's valence edge less the substrate's.", "conduction_offset_eV": "The film's conduction edge less the substrate's.", "work_of_separation_J_per_m2": "The energy to part the interface into two relaxed slabs, with the film still strained.", "shortest_distance_across_A": "The shortest distance between an atom of the substrate and one of the film.", "interface_dipole_eV": "How far joining raises the film's levels against the substrate's, from where a common vacuum level puts them."}, "search": ["PbF₂ ends, before relaxing and in one cell of its face, in F, Pb at 0.9 Å, F at 1.7 Å", "Ge ends, before relaxing and in one cell of its face, in Ge, Ge at 0.8 Å", "the far face of Ge, away from the interface, is capped with hydrogen, which the count of atoms includes"], "other_endings": [], "bonding": null, "structure": {"cell_A": [[4.168, 0.0, 0.0], [-2.084, 3.609, 0.0], [0.0, 0.0, 56.0]], "symbols": "F Pb F F Pb F F Pb F F Pb F F Pb F F Pb F Ge Ge Ge Ge Ge Ge Ge Ge Ge Ge Ge Ge Ge Ge H", "substrate_atoms": 18, "positions_from_the_learned_potential_A": [[-0.0, 0.01, 6.82], [2.08, 1.21, 7.48], [-0.0, 2.41, 8.41], [2.09, 1.21, 9.94], [-0.0, 2.41, 10.87], [0.0, 0.0, 11.74], [0.0, 2.41, 13.44], [-0.0, 0.0, 14.29], [2.08, 1.2, 15.14], [-0.0, 0.0, 16.84], [2.08, 1.2, 17.69], [0.0, 2.41, 18.54], [2.08, 1.2, 20.25], [-0.01, 2.41, 21.13], [2.08, 3.61, 22.0], [-0.0, 2.4, 23.62], [4.17, 0.0, 24.53], [2.09, 1.2, 25.22], [0.03, 2.38, 47.64], [-2.05, 3.59, 46.92], [-2.05, 3.59, 44.47], [2.12, 1.18, 43.71], [2.11, 1.18, 41.26], [0.03, 2.39, 40.51], [0.03, 2.38, 38.05], [-2.05, 3.59, 37.3], [-2.05, 3.59, 34.85], [2.11, 1.18, 34.1], [2.11, 1.19, 31.64], [0.02, 2.39, 30.87], [0.02, 2.39, 28.39], [-2.06, 3.6, 27.69], [0.03, 2.38, 49.18]], "relaxed_positions_A": [[-0.0, 0.01, 6.82], [2.08, 1.21, 7.48], [-0.0, 2.41, 8.41], [2.09, 1.21, 9.94], [-0.0, 2.41, 10.87], [0.0, 0.0, 11.74], [0.0, 2.41, 13.44], [0.0, 0.0, 14.29], [2.08, 1.2, 15.14], [0.0, 0.0, 16.84], [2.08, 1.2, 17.69], [0.0, 2.41, 18.54], [2.08, 1.2, 20.25], [0.0, 2.41, 21.1], [2.08, 3.61, 21.99], [-0.0, 2.41, 23.6], [4.17, -0.0, 24.48], [2.08, 1.2, 25.19], [0.03, 2.39, 47.57], [-2.05, 3.59, 46.86], [-2.05, 3.59, 44.41], [2.12, 1.18, 43.65], [2.11, 1.18, 41.2], [0.03, 2.39, 40.44], [0.03, 2.39, 37.99], [-2.05, 3.59, 37.24], [-2.05, 3.59, 34.79], [2.11, 1.18, 34.04], [2.12, 1.18, 31.56], [0.03, 2.39, 30.8], [0.02, 2.39, 28.31], [-2.07, 3.6, 27.63], [0.03, 2.38, 49.12]], "largest_force_eV_per_A": 0.065}, "spins_of_the_dangling_bonds": ["from a start with parallel spins, and in our DFT code's spheres, the one atom with a dangling bond on Ge's joining face keeps 0.22 µB when it's bare, and 0.17 µB in the joined cell", "spin on the dangling bonds of its joining face lowers Ge's bare slab by 0.10 J/m²", "starting the dangling bonds with spin lowers the joined cell by 0.04 J/m²"], "notes_on_the_results": {"warnings": ["Alone, the slab of Ge has states deep in its gap, as a face that isn't fully reconstructed does. Its bare levels, the dipole and the work may therefore be far from a real surface's, and so may the line-up where the crystals hardly bond.", "The joined cell has next to no gap in r²SCAN, so the offsets depend on how the states there are filled.", "The dangling bonds' spins were started only in the collinear ways that the method names, on structures that were found without them. r²SCAN often favours magnetism too much, and the real face may have none.", "The comparison with measurements had no search of the whole zone, and took every spin–orbit shift from r²SCAN, so it doesn't test how the edges of PbF₂ are found here."], "why_null": "Values of valence_offset_eV, conduction_offset_eV, work_of_separation_J_per_m2, shortest_distance_across_A, interface_dipole_eV, alignment and bonding that aren't known to be sound are left out."}, "run_times": ["structure search with the learned potential PET-MAD and D3 (33 atoms): 77 s on 16 vCPUs (AMD EPYC).", "r²SCAN+rVV10 potentials and edges of a bulk crystal in our DFT code, 2 runs (2 to 3 atoms): 3 to 5 s each on 16 vCPUs (AMD EPYC).", "HSE06 band edges of a bulk crystal in our DFT code, 2 runs (2 to 3 atoms): 4 to 6 s each on 16 vCPUs (AMD EPYC).", "r²SCAN+rVV10 relaxation of a slab in our DFT code, 3 runs (15 to 33 atoms): 19 to 162 s each on 16 vCPUs (AMD EPYC, Intel Xeon).", "r²SCAN+rVV10 single point of a slab in our DFT code, 3 runs (15 to 33 atoms): 7 to 51 s each on 16 vCPUs (AMD EPYC, Intel Xeon).", "r²SCAN+rVV10 single point of a slab, from further starts of its spins, in our DFT code, 2 runs (15 to 33 atoms): 31 to 183 s each on 16 vCPUs (Intel Xeon).", "HSE06 band edges of PbF₂, at listed points and over the zone, in our DFT code (3 atoms): 8 s on 16 vCPUs (AMD EPYC).", "HSE06 band edges of PbF₂ over the zone, without and with spin–orbit coupling, each started from r²SCAN, in our DFT code (3 atoms): 28 s on 16 vCPUs (Intel Xeon).", "HSE06 band edges of Ge, at listed points and over the zone, in our DFT code (2 atoms): 8 s on 16 vCPUs (AMD EPYC)."]}